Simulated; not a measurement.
{"series": "Ideal strengths of diamond-cubic C", "what_changes": "the load", "about": "These values are gathered from the members' own records, and the series may have further members that aren't given here. A pair of members is compared in the methods that have both. The methods disagree on it if two put it in opposite orders, each by more than any stated margin, and it's otherwise too close to tell if one is within that margin. Signs are counted likewise. A percentage is null where the mean size is within the margin. Agreement between methods doesn't show that they're right.", "quantities": [{"quantity": "the peak stress, in GPa", "methods_and_checks": [{"for": ["tension along [1 0 0]", "tension along [1 1 0]", "tension along [1 1 1]", "tension along [2 1 0]", "tension along [2 1 1]", "tension along [2 2 1]"], "about": "The ideal strength is the first peak of the true stress against the engineering strain, along a path that keeps the cell's periodicity and the symmetry that the load leaves. It is an upper bound for a crystal with no defects, and real ones usually fail far below it. Each functional followed its own path in VASP 6.6.1 (a patched build), but any value of HSE06's is an estimate from a single point. On the cases calculated so far, the main method missed its check against published measurements, most of them taken from abstracts or at second hand: the limit in tension should be at least the strength of the best whiskers, nanowires and sheets, and was 2.4 times that at the median of 31 axes. But it was over 10% below in 5, mostly fcc metals along [1 1 0], whose measurements are themselves doubtful. Over all, the order was right in 84% of the pairs whose measurements differ by over 30%."}, {"for": ["compression along [1 0 0]", "compression along [1 1 0]", "compression along [1 1 1]", "uniaxial strain normal to (1 0 0)", "uniaxial strain normal to (1 1 0)", "uniaxial strain normal to (1 1 1)", "biaxial tension in (1 0 0)", "biaxial tension in (1 1 0)", "biaxial tension in (1 1 1)", "hydrostatic tension"], "about": "The ideal strength is the first peak of the true stress against the engineering strain, along a path that keeps the cell's periodicity and the symmetry that the load leaves. It is an upper bound for a crystal with no defects, and real ones usually fail far below it. Each functional followed its own path in VASP 6.6.1 (a patched build), but any value of HSE06's is an estimate from a single point. Values of this sort haven't been checked against measurements."}, {"for": ["shear on (0 0 1) along [1 0 0]", "shear on (0 0 1) along [1 1 0]", "shear on (1 1 0) along [0 0 1]", "shear on (1 1 0) along [1 -1 0]", "shear on (1 1 1) along [-1 -1 2]", "shear on (1 1 1) along [1 -1 0]", "shear on (1 1 1) along [1 1 -2]"], "about": "The ideal strength is the first peak of the true stress against the engineering strain, along a path that keeps the cell's periodicity and the symmetry that the load leaves. It is an upper bound for a crystal with no defects, and real ones usually fail far below it. Each functional followed its own path in VASP 6.6.1 (a patched build), but any value of HSE06's is an estimate from a single point. On the cases calculated so far, the main method missed its check against published measurements, most of them taken from abstracts or at second hand: a crystal's lowest limit in shear differed from the stress at an indenter's first pop-in by 38% (1.9 GPa) at the median of 22 crystals, and was the higher in 12, and the order was right in 83% of the pairs whose measurements differ by over 30%."}], "members": [{"member": "tension along [1 0 0]", "r2SCAN": 214.0, "PBEsol": 214.5, "RPBE": 195.7, "HSE06": 227.7}, {"member": "tension along [1 1 0]", "note": "In r²SCAN the path becomes unstable at about 19.6% strain and 117.4 GPa, which is 97% of its highest stress, by a long elastic wave that runs along about (1, 0, 0) in x, y and z and moves the atoms along (0, 0, 1). Beyond that the crystal would leave this path. It may fail there, or turn into a less symmetric form that carries more, which wasn't followed.", "r2SCAN": 120.6, "PBEsol": 120.9, "RPBE": 110.7, "HSE06": 133.5}, {"member": "tension along [1 1 1]", "r2SCAN": 86.4, "PBEsol": 88.6, "RPBE": 79.1, "HSE06": 97.3}, {"member": "tension along [2 1 0]", "note": "In r²SCAN the path becomes unstable at about 19.9% strain and 126.8 GPa, which is 98% of its highest stress, by a long elastic wave that runs along about (1, 0, 0) in x, y and z and moves the atoms along (0, 0.1, -1). Beyond that the crystal would leave this path. It may fail there, or turn into a less symmetric form that carries more, which wasn't followed.", "r2SCAN": 129.6, "PBEsol": 130.1, "RPBE": 119.2, "HSE06": 143.4}, {"member": "tension along [2 1 1]", "r2SCAN": 92.7, "PBEsol": 95.7, "RPBE": 85.6, "HSE06": 103.4}, {"member": "tension along [2 2 1]", "r2SCAN": 91.0, "PBEsol": 93.1, "RPBE": 83.5, "HSE06": 103.5}, {"member": "compression along [1 0 0]", "note": "In r²SCAN there is no peak. The stress hadn't clearly fallen at a strain of 30.0%, where the path was ended. Its highest was 232.2 GPa. In RPBE there is no peak. The stress hadn't clearly fallen at a strain of 30.0%, where the path was ended. Its highest was 207.2 GPa.", "PBEsol": 208.3}, {"member": "compression along [1 1 0]", "r2SCAN": 489.6, "PBEsol": 438.8, "RPBE": 435.6, "HSE06": 537.3}, {"member": "compression along [1 1 1]", "r2SCAN": 549.2, "PBEsol": 520.4, "RPBE": 497.7, "HSE06": 559.0}, {"member": "shear on (0 0 1) along [1 0 0]", "note": "In r²SCAN the path becomes unstable at very roughly 28.2% strain and 128.5 GPa, which is 96% of its highest stress, by a long elastic wave that runs along about (0, -1, 0) in x, y and z and moves the atoms along (-0.7, 0, -0.7). The tests place it only between 128.2 and 133.5 GPa. Beyond that the crystal would leave this path. It may fail there, or turn into a less symmetric form that carries more, which wasn't followed.", "r2SCAN": 134.4, "PBEsol": 136.7, "RPBE": 123.1, "HSE06": 146.7}, {"member": "shear on (0 0 1) along [1 1 0]", "note": "In r²SCAN the path becomes unstable at about 20.5% strain and 92.8 GPa, which is 99% of its highest stress, by a long elastic wave that runs along about (0.9, 0, 0.4) in x, y and z and moves the atoms along (-0.6, 0, -0.8). Beyond that the crystal would leave this path. It may fail there, or turn into a less symmetric form that carries more, which wasn't followed.", "r2SCAN": 93.7, "PBEsol": 96.2, "RPBE": 85.6, "HSE06": 102.8}, {"member": "shear on (1 1 0) along [0 0 1]", "r2SCAN": 89.3, "PBEsol": 92.7, "RPBE": 81.7, "HSE06": 101.6}, {"member": "shear on (1 1 0) along [1 -1 0]", "note": "The peak is far out, so a distortion that the path forbids may well set in much earlier.", "r2SCAN": 139.4, "PBEsol": 131.3, "RPBE": 126.7, "HSE06": 149.2}, {"member": "shear on (1 1 1) along [-1 -1 2]", "r2SCAN": 138.2, "PBEsol": 134.0, "RPBE": 125.8, "HSE06": 147.8}, {"member": "shear on (1 1 1) along [1 -1 0]", "r2SCAN": 108.8, "PBEsol": 102.1, "RPBE": 99.8, "HSE06": 118.8}, {"member": "shear on (1 1 1) along [1 1 -2]", "r2SCAN": 96.9, "PBEsol": 92.7, "RPBE": 89.1, "HSE06": 104.2}, {"member": "uniaxial strain normal to (1 0 0)", "note": "In r²SCAN the path becomes unstable at about 31.7% strain and 222.6 GPa, which is 95% of its highest stress, by a long elastic wave that runs along about (1, 0, 0) in x, y and z and moves the atoms along (0, 0, 1). Beyond that the crystal would leave this path. It may fail there, or turn into a less symmetric form that carries more, which wasn't followed.", "r2SCAN": 235.1, "PBEsol": 228.0, "RPBE": 214.6, "HSE06": 254.3}, {"member": "uniaxial strain normal to (1 1 0)", "note": "In r²SCAN the path becomes unstable at very roughly 19.2% strain and 115.0 GPa, which is 97% of its highest stress, by a long elastic wave that runs along about (1, 0, 0) in x, y and z and moves the atoms along (0, 0, 1). The tests place it only between 113.4 and 117.5 GPa. Beyond that the crystal would leave this path. It may fail there, or turn into a less symmetric form that carries more, which wasn't followed.", "r2SCAN": 118.7, "PBEsol": 119.1, "RPBE": 108.9, "HSE06": 131.0}, {"member": "uniaxial strain normal to (1 1 1)", "r2SCAN": 86.5, "PBEsol": 88.4, "RPBE": 79.1, "HSE06": 98.9}, {"member": "biaxial tension in (1 0 0)", "r2SCAN": 115.2, "PBEsol": 115.3, "RPBE": 105.8, "HSE06": 123.1}, {"member": "biaxial tension in (1 1 0)", "r2SCAN": 93.1, "PBEsol": 93.7, "RPBE": 85.0, "HSE06": 101.8}, {"member": "biaxial tension in (1 1 1)", "r2SCAN": 98.4, "PBEsol": 99.0, "RPBE": 89.9, "HSE06": 105.9}, {"member": "hydrostatic tension", "r2SCAN": 84.1, "PBEsol": 84.3, "RPBE": 76.7, "HSE06": 89.6}], "agreement": {"margin": 0.2, "all methods": {"on_each_member's_sign": {"agree": 22, "disagree": 0}, "on_each_pair's_order": {"agree": 216, "disagree": 11, "too_close_to_tell": 4}}, "r2SCAN against PBEsol": {"on_each_member's_sign": {"agree": 22, "disagree": 0}, "on_each_pair's_order": {"agree": 221, "disagree": 8, "too_close_to_tell": 2}, "mean_difference": 4.06, "mean_absolute_difference_as_percent_of_the_mean_size": 3.9, "mean_absolute_difference_in_changes_between_members_as_percent_of_their_mean_size": 10.6}, "RPBE against PBEsol": {"on_each_member's_sign": {"agree": 22, "disagree": 0}, "on_each_pair's_order": {"agree": 221, "disagree": 7, "too_close_to_tell": 3}, "mean_difference": -9.85, "mean_absolute_difference_as_percent_of_the_mean_size": 6.5, "mean_absolute_difference_in_changes_between_members_as_percent_of_their_mean_size": 5.2}, "HSE06 against PBEsol": {"on_each_member's_sign": {"agree": 22, "disagree": 0}, "on_each_pair's_order": {"agree": 217, "disagree": 10, "too_close_to_tell": 4}, "mean_difference": 16.6, "mean_absolute_difference_as_percent_of_the_mean_size": 11.0, "mean_absolute_difference_in_changes_between_members_as_percent_of_their_mean_size": 15.2}}}, {"quantity": "the strain at the peak, in per cent", "methods_and_checks": [{"for": ["tension along [1 0 0]", "tension along [1 1 0]", "tension along [1 1 1]", "tension along [2 1 0]", "tension along [2 1 1]", "tension along [2 2 1]"], "about": "The ideal strength is the first peak of the true stress against the engineering strain, along a path that keeps the cell's periodicity and the symmetry that the load leaves. It is an upper bound for a crystal with no defects, and real ones usually fail far below it. Each functional followed its own path in VASP 6.6.1 (a patched build), but any value of HSE06's is an estimate from a single point. On the cases calculated so far, the main method missed its check against published measurements, most of them taken from abstracts or at second hand: the limit in tension should be at least the strength of the best whiskers, nanowires and sheets, and was 2.4 times that at the median of 31 axes. But it was over 10% below in 5, mostly fcc metals along [1 1 0], whose measurements are themselves doubtful. Over all, the order was right in 84% of the pairs whose measurements differ by over 30%."}, {"for": ["compression along [1 0 0]", "compression along [1 1 0]", "compression along [1 1 1]", "uniaxial strain normal to (1 0 0)", "uniaxial strain normal to (1 1 0)", "uniaxial strain normal to (1 1 1)", "biaxial tension in (1 0 0)", "biaxial tension in (1 1 0)", "biaxial tension in (1 1 1)", "hydrostatic tension"], "about": "The ideal strength is the first peak of the true stress against the engineering strain, along a path that keeps the cell's periodicity and the symmetry that the load leaves. It is an upper bound for a crystal with no defects, and real ones usually fail far below it. Each functional followed its own path in VASP 6.6.1 (a patched build), but any value of HSE06's is an estimate from a single point. Values of this sort haven't been checked against measurements."}, {"for": ["shear on (0 0 1) along [1 0 0]", "shear on (0 0 1) along [1 1 0]", "shear on (1 1 0) along [0 0 1]", "shear on (1 1 0) along [1 -1 0]", "shear on (1 1 1) along [-1 -1 2]", "shear on (1 1 1) along [1 -1 0]", "shear on (1 1 1) along [1 1 -2]"], "about": "The ideal strength is the first peak of the true stress against the engineering strain, along a path that keeps the cell's periodicity and the symmetry that the load leaves. It is an upper bound for a crystal with no defects, and real ones usually fail far below it. Each functional followed its own path in VASP 6.6.1 (a patched build), but any value of HSE06's is an estimate from a single point. On the cases calculated so far, the main method missed its check against published measurements, most of them taken from abstracts or at second hand: a crystal's lowest limit in shear differed from the stress at an indenter's first pop-in by 38% (1.9 GPa) at the median of 22 crystals, and was the higher in 12, and the order was right in 83% of the pairs whose measurements differ by over 30%."}], "members": [{"member": "tension along [1 0 0]", "r2SCAN": 37.5, "PBEsol": 37.5, "RPBE": 37.5}, {"member": "tension along [1 1 0]", "note": "In r²SCAN the path becomes unstable at about 19.6% strain and 117.4 GPa, which is 97% of its highest stress, by a long elastic wave that runs along about (1, 0, 0) in x, y and z and moves the atoms along (0, 0, 1). Beyond that the crystal would leave this path. It may fail there, or turn into a less symmetric form that carries more, which wasn't followed.", "r2SCAN": 25.0, "PBEsol": 25.0, "RPBE": 25.0}, {"member": "tension along [1 1 1]", "r2SCAN": 12.5, "PBEsol": 13.8, "RPBE": 12.5}, {"member": "tension along [2 1 0]", "note": "In r²SCAN the path becomes unstable at about 19.9% strain and 126.8 GPa, which is 98% of its highest stress, by a long elastic wave that runs along about (1, 0, 0) in x, y and z and moves the atoms along (0, 0.1, -1). Beyond that the crystal would leave this path. It may fail there, or turn into a less symmetric form that carries more, which wasn't followed.", "r2SCAN": 25.0, "PBEsol": 25.0, "RPBE": 22.5}, {"member": "tension along [2 1 1]", "r2SCAN": 12.5, "PBEsol": 14.0, "RPBE": 13.8}, {"member": "tension along [2 2 1]", "r2SCAN": 13.8, "PBEsol": 13.9, "RPBE": 13.2}, {"member": "compression along [1 0 0]", "note": "In r²SCAN there is no peak. The stress hadn't clearly fallen at a strain of 30.0%, where the path was ended. Its highest was 232.2 GPa. In RPBE there is no peak. The stress hadn't clearly fallen at a strain of 30.0%, where the path was ended. Its highest was 207.2 GPa.", "PBEsol": 28.0}, {"member": "compression along [1 1 0]", "r2SCAN": 22.8, "PBEsol": 22.0, "RPBE": 22.0}, {"member": "compression along [1 1 1]", "r2SCAN": 27.2, "PBEsol": 26.7, "RPBE": 27.1}, {"member": "shear on (0 0 1) along [1 0 0]", "note": "In r²SCAN the path becomes unstable at very roughly 28.2% strain and 128.5 GPa, which is 96% of its highest stress, by a long elastic wave that runs along about (0, -1, 0) in x, y and z and moves the atoms along (-0.7, 0, -0.7). The tests place it only between 128.2 and 133.5 GPa. Beyond that the crystal would leave this path. It may fail there, or turn into a less symmetric form that carries more, which wasn't followed.", "r2SCAN": 35.0, "PBEsol": 35.0, "RPBE": 35.0}, {"member": "shear on (0 0 1) along [1 1 0]", "note": "In r²SCAN the path becomes unstable at about 20.5% strain and 92.8 GPa, which is 99% of its highest stress, by a long elastic wave that runs along about (0.9, 0, 0.4) in x, y and z and moves the atoms along (-0.6, 0, -0.8). Beyond that the crystal would leave this path. It may fail there, or turn into a less symmetric form that carries more, which wasn't followed.", "r2SCAN": 21.0, "PBEsol": 22.0, "RPBE": 21.0}, {"member": "shear on (1 1 0) along [0 0 1]", "r2SCAN": 19.2, "PBEsol": 21.0, "RPBE": 19.2}, {"member": "shear on (1 1 0) along [1 -1 0]", "note": "The peak is far out, so a distortion that the path forbids may well set in much earlier.", "r2SCAN": 40.2, "PBEsol": 42.0, "RPBE": 42.0}, {"member": "shear on (1 1 1) along [-1 -1 2]", "r2SCAN": 27.6, "PBEsol": 28.0, "RPBE": 27.6}, {"member": "shear on (1 1 1) along [1 -1 0]", "r2SCAN": 29.0, "PBEsol": 28.0, "RPBE": 28.9}, {"member": "shear on (1 1 1) along [1 1 -2]", "r2SCAN": 31.5, "PBEsol": 33.2, "RPBE": 30.4}, {"member": "uniaxial strain normal to (1 0 0)", "note": "In r²SCAN the path becomes unstable at about 31.7% strain and 222.6 GPa, which is 95% of its highest stress, by a long elastic wave that runs along about (1, 0, 0) in x, y and z and moves the atoms along (0, 0, 1). Beyond that the crystal would leave this path. It may fail there, or turn into a less symmetric form that carries more, which wasn't followed.", "r2SCAN": 39.0, "PBEsol": 39.0, "RPBE": 39.0}, {"member": "uniaxial strain normal to (1 1 0)", "note": "In r²SCAN the path becomes unstable at very roughly 19.2% strain and 115.0 GPa, which is 97% of its highest stress, by a long elastic wave that runs along about (1, 0, 0) in x, y and z and moves the atoms along (0, 0, 1). The tests place it only between 113.4 and 117.5 GPa. Beyond that the crystal would leave this path. It may fail there, or turn into a less symmetric form that carries more, which wasn't followed.", "r2SCAN": 24.0, "PBEsol": 24.0, "RPBE": 24.0}, {"member": "uniaxial strain normal to (1 1 1)", "r2SCAN": 12.8, "PBEsol": 13.1, "RPBE": 12.8}, {"member": "biaxial tension in (1 0 0)", "r2SCAN": 26.0, "PBEsol": 26.0, "RPBE": 24.0}, {"member": "biaxial tension in (1 1 0)", "r2SCAN": 16.0, "PBEsol": 16.0, "RPBE": 16.0}, {"member": "biaxial tension in (1 1 1)", "r2SCAN": 20.0, "PBEsol": 20.0, "RPBE": 20.0}, {"member": "hydrostatic tension", "r2SCAN": 18.0, "PBEsol": 18.0, "RPBE": 16.0}], "agreement": {"margin": 2.0, "all methods": {"on_each_member's_sign": {"agree": 22, "disagree": 0}, "on_each_pair's_order": {"agree": 192, "disagree": 0, "too_close_to_tell": 39}}, "r2SCAN against PBEsol": {"on_each_member's_sign": {"agree": 22, "disagree": 0}, "on_each_pair's_order": {"agree": 196, "disagree": 0, "too_close_to_tell": 35}, "mean_difference": -0.345, "mean_absolute_difference_as_percent_of_the_mean_size": 2.2, "mean_absolute_difference_in_changes_between_members_as_percent_of_their_mean_size": 8.9}, "RPBE against PBEsol": {"on_each_member's_sign": {"agree": 22, "disagree": 0}, "on_each_pair's_order": {"agree": 194, "disagree": 0, "too_close_to_tell": 37}, "mean_difference": -0.623, "mean_absolute_difference_as_percent_of_the_mean_size": 3.0, "mean_absolute_difference_in_changes_between_members_as_percent_of_their_mean_size": 11.0}}}]}